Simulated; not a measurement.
{"formula": "Y5Cu2Au3Al15", "space_group": "I4mm", "property": "plasma frequency and Fermi velocity", "method": {"name": "r²SCAN", "program": "The DFT code and BoltzTraP2 26.3.1", "known_error": "In our tests on 28 metals, its plasma frequencies missed the measured ones by 13% in the median and were mostly too high, most of all in the magnets Fe and FeSn, at 1.7 and 2.6 times the measured."}, "notes": ["BoltzTraP2 interpolated the bands from 354 irreducible k-points. The sums over the Fermi surface are at 300 K, without spin–orbit coupling. The plasma frequency is Drude's, unscreened. All electrons are taken to have one mean free path λ, which isn't calculated. Correlations that make electrons heavier are left out."], "structure": {"cell": {"a": 4.159, "c": 54.619}, "sites": [["Y", "2a", 0, 0, 0], ["Y", "2a", 0, 0, 0.1931], ["Y", "2a", 0, 0, 0.3971], ["Y", "2a", 0, 0, 0.597], ["Y", "2a", 0, 0, 0.7948], ["Cu", "2a", 0, 0, 0.0717], ["Cu", "2a", 0, 0, 0.6685], ["Au", "2a", 0, 0, 0.269], ["Au", "2a", 0, 0, 0.4733], ["Au", "2a", 0, 0, 0.8712], ["Al", "2a", 0, 0, 0.1144], ["Al", "2a", 0, 0, 0.3139], ["Al", "2a", 0, 0, 0.5181], ["Al", "2a", 0, 0, 0.7113], ["Al", "2a", 0, 0, 0.9161], ["Al", "4b", 0, 0.5, 0.0487], ["Al", "4b", 0, 0.5, 0.1454], ["Al", "4b", 0, 0.5, 0.242], ["Al", "4b", 0, 0.5, 0.3442], ["Al", "4b", 0, 0.5, 0.4465]], "relaxed_in": "r²SCAN", "starting_structure": "a guess, made by putting other elements into another crystal's structure, and relaxing or resizing it with learned potentials"}, "values": {"plasma_frequency_eV": 4.03, "rms_fermi_velocity_1e5_m_per_s": 7.12, "resistivity_times_mean_free_path_1e-16_ohm_m2": 23.3, "lowest_plasma_frequency_eV": 2.77, "highest_plasma_frequency_eV": 4.53, "resistivity_times_mean_free_path_along_best_axis_1e-16_ohm_m2": 19.0, "resistivity_times_mean_free_path_along_worst_axis_1e-16_ohm_m2": 42.7}, "ground_state": {"method": "r²SCAN", "program": "dft", "energy_above_hull_meV_per_atom": 1, "magnetic_order": "none"}, "notes_on_the_results": {"notes": ["The plasma frequency is 4.53 eV in the ab plane and 2.77 along c, with a root mean square of 4.03. On their own k-mesh, these sums have 0.23 states per eV and atom at the Fermi level.", "The resistivity times λ is 19.0 × 10⁻¹⁶ Ω m² in the ab plane and 42.7 along c, with a harmonic mean of 23.3."]}, "run_times": {"this_property": ["r²SCAN single point with band energies, 7 runs (25 atoms, 121 k-points): from 18 s (bands at 28 k-points) to 2.0 min (bands at 320 k-points) on 16 vCPUs (AMD EPYC), summing to 8.8 min.", "BoltzTraP2, band interpolation and Boltzmann transport, 4 runs (25 atoms): from 4 s (11 bands, 28 irreducible k-points) to 5 s (12 bands, 354 irreducible k-points) on 4 vCPUs (AMD EPYC), summing to 19 s.", "Together these used 2.4 vCPU-hours."]}}